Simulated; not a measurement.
{"step": "CH2NH2* → CH2* + NH2*", "face": "θ-CuAl₂(001)", "method": "r²SCAN+rVV10 single points in two plane-wave PAW programs, our DFT code and VASP 6.6.1 (at 600 eV, mostly on its GW or hard potentials, with real-space projectors and from a rough start in RPBE), on a saddle and the minima on its two sides, as rev-vdW-DF2 made them from a learned potential's path. They share the slab of 88 atoms, the k-mesh and the smearing. Both values are without spin, so that they can be compared. rev-vdW-DF2 found no moment at the saddle, though r²SCAN may have a lower, magnetic state. The minima needn't be the lowest states of the reactants and products, and a star marks what is adsorbed. This tests the programs, and says nothing of the functional's own error.", "bonded": {"before": "C to 1 Al; N to 1 Al", "top": "C to 2 Al; N to 1 Al", "after": "C to 2 Al; N to 2 Al"}, "top_above_the_minimum_before_it_eV": {"our DFT code": 1.264, "VASP": 1.264, "difference": "0.000 eV, 0.0% of their mean size"}, "top_above_the_minimum_after_it_eV": {"our DFT code": 2.393, "VASP": 2.386, "difference": "0.007 eV, 0.3% of their mean size"}, "run_times": ["r²SCAN+rVV10 single point on a slab in our DFT code, with a search for lower electronic states, 3 runs (94 atoms): 119 to 207 s each on 16 vCPUs (AMD EPYC)."]}